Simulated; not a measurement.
{"title": "Diffusion of Au through TiSi₂, as an interstitial", "series": ["Au in silicides, between the sites", "Guests in TiSi₂, between the sites"], "method": "Plane-wave PAW DFT in our DFT code, in a neutral periodic cell of the ideal crystal, of fixed size, at 0 K, with no zero-point energy or spin–orbit coupling. The learned potential PET-OMat-S 1.0 proposed starting structures, and gives none of the values. r²SCAN relaxed them with quicker settings: a 2×2×2 k-mesh, a smearing of 0.2 eV, coarser grids, larger cores for a host's late metals, and plane waves that fade out around 390 eV. r²SCAN's energies are single points at those structures, on a 6×6×5 mesh (interpolated from a coarser one) with that cutoff at 450 eV and a search for lower electronic and magnetic states, and are extrapolated from a smearing of 0.1 eV to none. PBEsol, RPBE and optB86b-vdW gave single points on the coarse mesh, with spin only where r²SCAN has moments and with those structures stretched to each one's own lattice, and take r²SCAN's correction for the mesh.", "search": "Since a low form had been set aside, a wider search let a displaced atom go about 5.9 Å from the guest, in place of 4.7. That one isn't kept. In the one that is, the potential found 19 forms and tried 88 paths between them. Over all the searches, r²SCAN made 44 relaxations, screened the saddles that could matter by single points, and made 29 climbing-image elastic bands, from bent starts. No saddle's vibrations were calculated. The search lets the guest push out a host atom that stays near, but adds no other defect to the ideal crystal. This is diffusion through the perfect lattice, while in a real film grain boundaries are often much faster.", "definitions": "The migration barrier is the highest saddle of the lowest path found on which the guest can travel without end, over the defect's lowest form. The highest saddle over the guest's own element is the solution energy plus the barrier. The guest comes from face-centred cubic Au. A relaxation volume is by how much the defect would swell the crystal at a fixed shape (which the bulk modulus also assumes), and directions are on the conventional cell's three axes.", "known_errors": "Interstitials' barriers in compounds haven't been checked against measurements. In tests, a final mesh 1.6 times as dense moved 9 barriers by 0.01 eV on average (0.4% of their size, and 0.03 eV at most), and 21 vacancies' formation energies by 0.03 eV on average (1.4% of their size, and 0.13 eV at most). Cells of twice the size moved 14 barriers by 0.09 eV on average (3.0% of their size, and 0.39 eV at most), and 12 vacancies' formation energies by 0.07 eV on average (2.3% of their size, and 0.29 eV at most). VASP in our DFT code's place moved 7 barriers by 0.01 eV on average (0.3% of their size, and 0.02 eV at most), and 4 vacancies' formation energies by 0.01 eV on average (0.3% of their size, and 0.02 eV at most). The search can miss a lower path or form. Of 53 routes that a test searched again, twice as hard and with other potentials, 4 ended with a saddle or a resting form over 0.1 eV lower, and 2 with one that much higher, by up to 23% of the barrier. ", "host": {"name": "TiSi₂", "structure": "the C54 phase", "space_group": "Fddd (70)", "r²SCAN lattice constants, Å": [4.779, 8.227, 8.523], "r²SCAN bulk modulus, GPa": 151, "supercell": "96 sites, at least 11.85 Å from their images", "formation energy, eV per atom": {"r²SCAN": -0.53, "PBEsol": -0.67, "RPBE": -0.52, "optB86b-vdW": -0.55}, "r²SCAN mean Bader charges, e": {"Ti": 1.25, "Si": -0.62}, "r²SCAN chemical potentials, in eV from the pure elements'": {"Ti-rich": {"Ti": 0.0, "Si": -0.79}, "Si-rich": {"Ti": -1.59, "Si": 0.0}}}, "values": {"migration barrier, eV": {"r²SCAN": 0.99, "PBEsol": 0.87, "RPBE": 0.83, "optB86b-vdW": 0.87}, "solution energy, eV": {"r²SCAN": 3.21, "PBEsol": 3.41, "RPBE": 3.23, "optB86b-vdW": 3.22}, "highest saddle over the guest's own element, eV": {"r²SCAN": 4.2, "PBEsol": 4.28, "RPBE": 4.06, "optB86b-vdW": 4.09}, "directions": "That barrier is for travel along [1 1 0] or any equivalent.", "migration barrier in all three dimensions, eV": {"r²SCAN": 1.06, "PBEsol": 0.96, "RPBE": 0.92, "optB86b-vdW": 0.95}, "agreement": "r²SCAN, PBEsol, RPBE and optB86b-vdW put the migration barrier from 0.83 to 0.99 eV, a spread of 16% of r²SCAN's value."}, "rates": {"about": "Each is log₁₀ of a rate in s⁻¹, as ν exp(−E/kT) with that functional's energy. ν is 2 THz, the frequency in a sine-shaped well of the limiting hop's r²SCAN height, length and mass. That leaves out the entropy and the number of equivalent hops, which can add two or more decades, and an error of 0.1 eV is 0.75 decades at 400 °C.", "one interstitial's passages over the highest saddle": {"100 °C": {"r²SCAN": -1.1, "PBEsol": 0.5, "RPBE": 1.0, "optB86b-vdW": 0.6}, "400 °C": {"r²SCAN": 4.9, "PBEsol": 5.8, "RPBE": 6.1, "optB86b-vdW": 5.8}, "800 °C": {"r²SCAN": 7.6, "PBEsol": 8.2, "RPBE": 8.4, "optB86b-vdW": 8.2}}}, "the lowest form, in r²SCAN": {"form": "The guest lies off the sites, 1.56 Å from the nearest. Empty or shared sites: Si (1.6 Å from the guest), Si (1.6 Å from the guest). An atom of Si (2.3 Å from the guest) lies off the sites, 2.26 Å from an atom of Si. An atom of Si (2.3 Å from the guest) lies off the sites, 2.26 Å from an atom of Si.", "guest's nearest atoms' distances, Å": {"Si": [2.28, 2.28, 2.33, 2.33], "Ti": [2.66, 2.66, 2.83, 2.83, 2.89]}, "guest's Bader charge, e": -2.37, "guest's Bader volume, Å³": 22.8, "guest's moment, μB": 0.0, "relaxation volume, Å³": 29.4, "atoms around the guest (x y z from it, Å)": "Si -1.92 -0.37 1.18; Si 1.92 0.38 1.18; Si 0.18 -1.65 -1.64; Si -0.18 1.65 -1.64; Ti -1.29 2.22 0.71; Ti 1.29 -2.22 0.71; Ti -2.43 0.02 -1.44; Ti 2.43 -0.02 -1.44; Ti 0.00 0.00 2.89"}, "the highest saddle, in r²SCAN": {"on a hop in which": "the guest moves 2.49 Å", "guest's nearest atoms' distances, Å": {"Si": [2.29, 2.34, 2.39, 2.64], "Ti": [2.56, 2.73, 2.75]}, "guest's moment, μB": 0.0, "relaxation volume, Å³": 28.1, "atoms around the guest (x y z from it, Å)": "Si -1.27 1.60 1.04; Si -0.04 -2.29 0.50; Si 1.33 0.16 -1.98; Ti 2.46 -0.61 0.35; Si -1.36 -1.27 -1.87; Ti -2.63 -0.61 0.37; Ti -1.35 1.56 -1.81; Si 1.10 -1.25 2.50; Si -1.45 -0.08 2.66; Ti 1.05 1.47 2.44; Si 2.28 2.20 0.32; Ti 1.08 -2.56 -1.77"}, "path": {"about": "Energies here are r²SCAN's with the quicker settings, over form A, which is the lowest with the final ones. These hops can be repeated without end, and each round advances the guest by 2.38 Å along [1 1 0] on average.", "forms": {"A": {"energy, eV": 0.0, "form": "The guest lies off the sites, 1.56 Å from the nearest. Empty or shared sites: Si (1.6 Å from the guest), Si (1.6 Å from the guest). An atom of Si (2.3 Å from the guest) lies off the sites, 2.26 Å from an atom of Si. An atom of Si (2.3 Å from the guest) lies off the sites, 2.26 Å from an atom of Si."}}, "hops": [{"from": "A", "to": "A", "in which": "the guest moves 2.49 Å", "top, eV": 0.99}]}, "run_times": ["r²SCAN relaxation of the perfect supercell, in our DFT code (96 atoms): 31 s on 16 vCPUs (AMD EPYC).", "r²SCAN single points at the full cutoff, on the fine mesh with a search for lower electronic states, and on the coarse mesh, in our DFT code, 4 runs (96 to 97 atoms): 315 to 1,167 s each on 16 vCPUs (AMD EPYC, Intel Xeon).", "single points in PBEsol, RPBE, optB86b-vdW, in our DFT code, 2 runs (96 to 97 atoms): 58 to 313 s each on 8 vCPUs (AMD EPYC).", "relaxations of a reference crystal or molecule in each functional, in our DFT code, 8 runs (1 to 8 atoms): 6 to 98 s each on 8 vCPUs (AMD EPYC, Intel Xeon).", "a search for forms and paths with the learned potential PET-OMat-S 1.0, which only proposes structures, 2 runs (97 atoms): 920 to 1,856 s each on 8 vCPUs (AMD EPYC).", "a stretch of the search for the lowest path, which is many r²SCAN relaxations and elastic bands, in our DFT code, 6 runs (97 atoms): 2,189 to 2,983 s each on 16 vCPUs (Intel Xeon)."]}